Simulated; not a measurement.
{"formula": "Sc5Pd2Al4", "space_group": "Pbam", "property": "Bader charges", "method": {"name": "r²SCAN, with Bader's analysis of the density", "program": "our DFT code", "known_error": "In our tests on over 100 crystals, our DFT code's and VASP's mean charges of an element differed by 0.01 e in the median, and by about 0.3 e at most, in perchlorates, where our DFT code's match a calculation with all the electrons."}, "notes": ["Sites are numbered by element in the order of the structure's list, and are given only where an element's atoms differ by 0.05 e or more.", "A Bader charge is not an oxidation state: in a salt it's usually smaller, and in an alloy it also counts how the atoms share the space.", "Our own script averages the atoms' charges, and gives any maximum of the density on a bond between two like atoms of a non-metal or metalloid to those atoms.", "Electrons between the atoms, as in an electride, count as an atom's unless the density has a maximum there."], "structure": {"cell": {"a": 7.433, "b": 16.98, "c": 3.286}, "sites": [["Sc", "2a", 0, 0, 0], ["Sc", "4g", 0.1242, 0.4238, 0], ["Sc", "4g", 0.2411, 0.2176, 0], ["Pd", "4h", 0.0302, 0.3062, 0.5], ["Al", "4h", 0.0748, 0.8506, 0.5], ["Al", "4h", 0.2104, 0.5704, 0.5]], "relaxed_in": "r²SCAN", "starting_structure": "a guess, made by putting other elements into another crystal's structure, and relaxing or resizing it with learned potentials"}, "values": {"mean_charges_e": {"Sc": 1.44, "Pd": -2.04, "Al": -0.78}, "charges_of_unlike_sites_e": {"Sc1": 1.3, "Sc2": 1.4, "Sc3": 1.55, "Al1": -0.58, "Al2": -0.97}, "mean_basin_volumes_Å3": {"Sc": 11.9, "Pd": 25.8, "Al": 24.0}}, "ground_state": {"method": "r²SCAN", "program": "our DFT code", "energy_above_hull_meV_per_atom": 3, "magnetic_order": "none"}, "run_times": {"this_property": ["Our DFT code, r²SCAN single point with Bader charges (22 atoms, 220 k-points): 23 s on 16 vCPUs (AMD EPYC)."]}}